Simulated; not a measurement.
{"title": "Diffusion of O through Pd, as an interstitial", "series": ["Light impurities in Pd, between the sites", "O in elemental metals, between the sites"], "method": "Plane-wave PAW DFT in VASP 6.6.1, in a neutral periodic cell of the ideal crystal, of fixed size, with no spin–orbit coupling. The supercells have no spin, though PBEsol tested the guest's main structures for a moment. The learned potentials PET-OMat-S 1.0 and PET-MAD-S 1.6 proposed structures and shaped the optimiser's steps, and give none of the values. r²SCAN relaxed them with quicker settings: a coarse 2×2×2 k-mesh, a smearing of 0.2 eV, a cutoff of 400 eV, and softer PAW datasets, some with fewer semicore shells. Those also gave the guest's force constants, by central differences with the host held still. Its final energies are single points at 500 eV, with the recommended or harder datasets, on a 5×5×5 mesh in the coarse mesh's density (Harris's energy), extrapolated from a smearing of 0.1 eV to none. For those each structure was given any symmetry that it had within 0.1 Å, and stretched to those datasets' lattice, which was relaxed at 800 eV. r²SCAN+rVV10, PBEsol and RPBE gave single points at those structures on the coarse mesh, stretched to each one's own lattice (for r²SCAN+rVV10 only to first order, by the pressure), and take r²SCAN's correction for the mesh and its force constants. Each relaxed its own gases and elements.", "search": "Between them the potentials found 6 forms and tried 43 paths. r²SCAN's runs on those that could matter numbered 3 for single points, 1 for relaxations and 1 for searches for saddles. Each new saddle that converged was followed down to its ends. Twenty random cases were searched again, harder and from another seed but with the same potentials. They gave no path that was over 0.02 eV (1%) lower. The guest may push out a host atom that stays near, but the crystal has no other defect. In a real film, grain boundaries are often much faster than the lattice.", "definitions": "A migration barrier is the highest saddle of the lowest path found on which the guest can travel without end in those directions, over its lowest form. Directions are on the conventional cell's three axes. The diffusivity is a lone interstitial's, from harmonic transition-state theory for each hop found, summed over the crystal's network of them. It counts only the guest's own vibrations, and leaves out the host's, tunnelling, recrossing, expansion, melting and changes of phase. The theory fails where a barrier is under a few kT, and an error of 0.1 eV is 0.75 decades at 400 °C. The activation energy and D₀ are those of the tangent to ln D against 1/kT. The permeability is the interstitials' steady flux times a film's thickness, with 1 bar of each named gas on one side and no guest on the other. It assumes a dilute solution, surfaces in equilibrium with the gases, and that no compound of the guest forms, so under a reactive gas it's only a coefficient, to be scaled down to the guest's real activity. A relaxation volume is the defect's swelling of the crystal at a fixed shape: the rise in the cell's pressure times its volume, over the bulk modulus for an even scaling of the perfect crystal. A free crystal's can differ much where the crystal is anisotropic or its atoms shift under pressure, and a small one even in sign. The strain energy is roughly what the even swelling would release, and hasn't been taken off.", "known_errors": "The main method was set against measurements of B, C, N or O in metals, few of which are the metals of chips: 17 activation energies were off by 11% on average (0.16 eV, at worst 0.59, and 8 too high), and their changes between hosts by 43%, with the right sign in 26 of the 27 large ones; 14 diffusivities were off by 1.3 decades on average (at worst 2.8, and 2 too high). That missed our marks for the diffusivities. Any other quantity here is unchecked. In tests, a still finer mesh moved barriers by up to 0.04 eV (3%) in eight cases, harder datasets at 600 eV by up to 0.01 eV (1%) in six, and a self-consistent density by as much in five. The fine mesh's own correction can be 0.2 eV (about 10%), so the path that the coarse one chose may not be quite the lowest. The cell's size wasn't tested. Relaxation volumes come from the coarse mesh, and were up to 12% off for five interstitials, and probably about 20% for copper's vacancy, though one doubtful test gave 50%. A hop that seemed to lie well under the highest had only one single point, which can miss its top.", "doubts": ["With spin, r²SCAN makes this crystal ferromagnetic, though PBEsol doesn't. These runs leave that out."], "host": {"name": "Pd", "structure": "face-centred cubic", "space_group": "Fm-3m (225)", "r²SCAN lattice constants, Å": [3.915, 3.915, 3.915], "r²SCAN bulk modulus, under a uniform stretch with no relaxation, GPa": 184, "supercell": "108 sites, about 12 Å or more from their images"}, "traps": "In r²SCAN, a vacancy binds this guest by 0.76 eV. Such traps lower the effective diffusivity, but not the steady permeation by interstitials.", "values": {"migration barrier in all three dimensions, eV": {"static": {"r²SCAN": 0.78, "r²SCAN+rVV10": 0.78, "PBEsol": 0.83, "RPBE": 0.68}, "with zero-point energies": {"r²SCAN": 0.75, "r²SCAN+rVV10": 0.75, "PBEsol": 0.8, "RPBE": 0.65}}, "agreement": "r²SCAN, r²SCAN+rVV10, PBEsol and RPBE put the lowest static barrier from 0.68 to 0.83 eV, a spread of 19% of r²SCAN's value.", "diffusivity": {"log₁₀ D, with D in m²/s": {"100 °C": {"r²SCAN": -16.7, "r²SCAN+rVV10": -16.7, "PBEsol": -17.4, "RPBE": -15.4}, "400 °C": {"r²SCAN": -12.1, "r²SCAN+rVV10": -12.1, "PBEsol": -12.5, "RPBE": -11.4}, "800 °C": {"r²SCAN": -9.9, "r²SCAN+rVV10": -9.9, "PBEsol": -10.2, "RPBE": -9.5}}, "activation energy at 400 °C, eV": {"r²SCAN": 0.77, "r²SCAN+rVV10": 0.77, "PBEsol": 0.83, "RPBE": 0.68}, "log₁₀ D₀ at 400 °C, with D₀ in m²/s": {"r²SCAN": -6.3, "r²SCAN+rVV10": -6.3, "PBEsol": -6.3, "RPBE": -6.3}}, "log₁₀ of the permeability, in atoms m⁻¹ s⁻¹": {"under O₂": {"100 °C": {"r²SCAN": 0.1, "r²SCAN+rVV10": 0.6, "PBEsol": -4.6, "RPBE": -4.3}, "400 °C": {"r²SCAN": 8.1, "r²SCAN+rVV10": 8.4, "PBEsol": 5.5, "RPBE": 5.6}, "800 °C": {"r²SCAN": 11.9, "r²SCAN+rVV10": 12.0, "PBEsol": 10.2, "RPBE": 10.3}}, "under H₂O and H₂": {"100 °C": {"r²SCAN": -28.1, "r²SCAN+rVV10": -27.7, "PBEsol": -35.0, "RPBE": -31.1}, "400 °C": {"r²SCAN": -6.4, "r²SCAN+rVV10": -6.2, "PBEsol": -10.2, "RPBE": -8.0}, "800 °C": {"r²SCAN": 3.8, "r²SCAN+rVV10": 4.0, "PBEsol": 1.4, "RPBE": 2.8}}}}, "the lowest form, in r²SCAN": {"form": "The guest lies 1.69 Å from the nearest site, which is one of Pd.", "guest's nearest atoms' distances, Å": {"Pd": [1.95, 1.95, 1.95, 1.95]}, "guest's Bader charge, e": -0.74, "guest's Bader volume, Å³": 7.8, "quanta of the guest's vibrations, meV": [63, 63, 63], "relaxation volume, Å³": 12.9, "strain energy of the fixed cell, eV": 0.06, "atoms around the guest (x y z from it, Å)": "Pd 1.12 1.12 1.12; Pd -1.12 -1.12 1.12; Pd 1.12 -1.12 -1.12; Pd -1.12 1.12 -1.12; Pd 0.98 0.98 -2.95; Pd -0.98 -0.98 -2.95; Pd 0.98 -0.98 2.95; Pd -0.98 0.98 2.95; Pd -2.95 0.98 0.98; Pd 2.95 -0.98 0.98; Pd 0.98 -2.95 0.98; Pd -0.98 2.95 0.98; Pd -2.95 -0.98 -0.98; Pd 2.95 0.98 -0.98; Pd 0.98 2.95 -0.98; Pd -0.98 -2.95 -0.98"}, "the highest saddle for travel in all three dimensions, in r²SCAN": {"on a hop in which": "the guest moves 1.69 Å", "form": "The guest lies 1.64 Å from the nearest site, which is one of Pd.", "guest's nearest atoms' distances, Å": {"Pd": [1.94, 1.94, 1.94]}, "guest's Bader charge, e": -0.78, "guest's Bader volume, Å³": 7.9, "quanta of the guest's vibrations across the path, meV": [65, 65], "relaxation volume, Å³": 13.0, "strain energy of the fixed cell, eV": 0.06, "atoms around the guest (x y z from it, Å)": "Pd -0.57 0.57 1.76; Pd 1.76 0.57 -0.57; Pd -0.57 -1.76 -0.57; Pd -0.47 0.47 -2.47; Pd -0.47 2.47 -0.47; Pd -2.47 0.47 -0.47; Pd 1.51 -1.51 1.51; Pd 1.51 -1.51 -2.41; Pd 1.51 2.41 1.51; Pd -2.41 -1.51 1.51"}, "path": {"about": "These hops can be repeated without end, with any steps between forms that differ by under 0.35 Å, which are taken to have no barrier and aren't listed. Energies here are r²SCAN's with the quicker settings, which can be 0.1 eV or more off, over form A, which is the lowest. A form with no energy wasn't fully relaxed in DFT, and its shape may be a learned potential's.", "forms": {"A": {"energy, eV": 0.0, "form": "The guest lies 1.69 Å from the nearest site, which is one of Pd.", "guest's nearest atoms' distances, Å": {"Pd": [1.95, 1.95, 1.95, 1.95]}}, "B": {"energy, eV": null, "form": "The guest lies 1.95 Å from the nearest site, which is one of Pd.", "guest's nearest atoms' distances, Å": {"Pd": [2.09, 2.09, 2.09, 2.09, 2.1, 2.1]}}}, "hops": [{"from": "A", "to": "B", "in which": "the guest moves 1.69 Å", "top, eV": 0.74}, {"from": "B", "to": "A", "in which": "the guest moves 1.69 Å", "top, eV": 0.74}]}, "run_times": ["a perfect crystal, relaxed in r²SCAN in VASP, 3 runs (1 atoms): 55 to 82 s each on 32 vCPUs (AMD EPYC).", "a perfect crystal, relaxed in PBEsol in VASP, 2 runs (1 atoms): 44 to 87 s each on 32 vCPUs (AMD EPYC).", "a perfect crystal, relaxed in RPBE in VASP, 2 runs (1 atoms): 51 to 67 s each on 32 vCPUs (AMD EPYC).", "a perfect crystal, relaxed in r²SCAN+rVV10 in VASP, 2 runs (1 atoms): 38 to 64 s each on 32 vCPUs (AMD EPYC).", "a reference gas, relaxed in r²SCAN in VASP, with its vibrations, 3 runs (2 to 3 atoms): 197 to 478 s each on 16 vCPUs (AMD EPYC).", "a reference gas, relaxed in PBEsol in VASP, with its vibrations, 3 runs (2 to 3 atoms): 195 to 297 s each on 16 vCPUs (AMD EPYC, Intel Xeon).", "a reference gas, relaxed in RPBE in VASP, with its vibrations, 3 runs (2 to 3 atoms): 90 to 297 s each on 16 vCPUs (AMD EPYC, Intel Xeon).", "a reference gas, relaxed in r²SCAN+rVV10 in VASP, with its vibrations, 3 runs (2 to 3 atoms): 550 to 1,077 s each on 16 vCPUs (AMD EPYC).", "single points in r²SCAN and r²SCAN+rVV10 in VASP, with Bader charges by critic2, and r²SCAN's levels on the fine mesh, 3 runs (108 to 109 atoms): 4,307 to 5,956 s each on 32 vCPUs (AMD EPYC, Intel Xeon).", "a PBEsol single point in VASP, on the coarse mesh, 3 runs (108 to 109 atoms): 579 to 810 s each on 16 vCPUs (AMD EPYC, Intel Xeon).", "a RPBE single point in VASP, on the coarse mesh, 3 runs (108 to 109 atoms): 672 to 1,225 s each on 16 vCPUs (AMD EPYC, Intel Xeon).", "a search for forms and paths with the learned potential PET-OMat-S 1.0, which only proposes structures (109 atoms): 395 s on 8 vCPUs (Intel Xeon).", "a search for forms and paths with the learned potential PET-MAD-S 1.6, which only proposes structures (109 atoms): 538 s on 8 vCPUs (AMD EPYC).", "the choice of the next runs, with any further paths from the learned potential PET-OMat-S 1.0, 3 runs: 2 s each on 4 vCPUs (AMD EPYC).", "a r²SCAN single point in VASP, to screen a proposed structure, 3 runs (109 atoms): 998 to 1,783 s each on 16 vCPUs (AMD EPYC).", "a r²SCAN relaxation in VASP, with the guest's force constants (109 atoms): 2,166 s on 32 vCPUs (AMD EPYC).", "a r²SCAN search for a saddle in VASP, with the guest's force constants and a descent to its ends (109 atoms): 4,248 s on 32 vCPUs (Intel Xeon).", "PBEsol single points in VASP, with and without spin, 2 runs (109 atoms): 2,681 to 3,122 s each on 16 vCPUs (AMD EPYC, Intel Xeon)."]}